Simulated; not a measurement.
{"subject": "Segregation of B to the Σ7 (21-30)[0001] symmetric tilt boundary of Ru (hcp)", "series": ["Guests at the Σ7 (21-30)[0001] symmetric tilt boundary of Ru (hcp), in which the guest changes", "B at the grain boundaries of Ru (hcp), in which the boundary changes", "B at the Σ7 (21-30)[0001] symmetric tilt boundary of hcp metals, in which the host changes"], "method": "Plane-wave PAW r²SCAN, at a cutoff of 450 eV, with no spin–orbit coupling, zero-point energy or entropy. The periodic cell has 108 sites and one guest for every 0.61 nm² of the boundary, 8.3 Å from its images. Its size is fixed, and its second boundary, whose atoms are held, is 12.2 Å away. The learned potential PET-MAD proposed forms at the boundary from 80 starts. r²SCAN relaxed 6 of those forms, mostly the likeliest to be lowest. The perfect crystal, in a cell of 96 sites, was searched likewise. The starts had the guest both on sites and in holes, and an atom that it replaces goes to the perfect crystal. A guest beside a vacancy wasn't tried, and a large one may lie lower there. Relaxations ran to 0.015 eV/Å, looser than the program's default, on 6 k-points with a Gaussian smearing of 0.25 eV. Each energy is a single point on 39 k-points, at a smearing of 0.15 eV, with a search for lower electronic states, extrapolated to no smearing. In those the program solves a few k-points and interpolates to the rest, which isn't its default, and the search's trials take a coarser mesh. The other cells' meshes are about as dense. The other methods are such single points on r²SCAN's lowest structures, scaled to their own volume of Ru: PBEsol (360 eV, lengths × 0.9954) and RPBE (360 eV, lengths × 1.0116). Neighbours are an element's atoms up to 1.25 times as far as its nearest. A segregation energy is a form's energy less that of the guest's lowest form in the perfect crystal, so a negative one means that the boundary binds it. Whether the guest would dissolve or precipitate isn't tested.", "known_errors": "In our tests on 14 cases in metals, twice the area moved the lowest segregation energy by 0.04 eV on average (6% of the mean size, and at most 0.20 eV), and the change in the work of separation by 0.05 eV on average (5% of the mean size, and at most 0.39 eV). Harder searches on other potentials found a form over 0.05 eV lower, in the bulk or at the boundary, in none of 40 random cases, and on the faces in 1 of 40.", "lab_check": "This sort missed its lab check, of segregation energies in metals. Differences between guests' enthalpies in one metal were off by 0.43 eV, or 139% of their measured size. The median of three of our higher-energy boundaries stood for a polycrystal. Ours is the lowest site's energy at 0 K, while a measurement is made hot, and averages over many sites.", "clean_boundary": {"method": "r²SCAN", "crystal": "hcp", "sigma": 7, "disorientation_deg": 21.79, "energy_J_m2": 1.841, "excess_volume_A": 0.29, "work_of_separation_J_m2": 5.22, "roomiest_hole_radius_A": 2.02, "roomiest_hole_radius_in_the_bulk_A": 1.89, "repeat_in_coincidence_cells": 1, "found_by": "A search of 1,330 trials on interatomic potentials, ranked by the learned PET-MAD, varied the grains' slide, the boundary's number of atoms and its repeat, at the crystal's composition. r²SCAN relaxed the lowest candidates, and this is the lowest of those that ended soundly, or the simplest that ties with it."}, "in_the_perfect_crystal": [{"form": "interstitial", "r²SCAN": {"nearest_site_of_the_clean_cell_A": 1.89, "guest_to_neighbours_A": {"Ru": [2.02, 2.02, 2.02, 2.02, 2.02, 2.02]}, "guest_Voronoi_volume_A3": 8.2, "largest_move_of_the_host_A": 0.13, "guest_Bader_charge_e": -0.12}}, {"form": "in place of Ru", "r²SCAN": {"site_without_the_guest": {"neighbours": "12 Ru at a mean 2.67 Å", "Voronoi_volume_A3": 13.5}, "guest_off_that_site_A": 0.63, "guest_to_neighbours_A": {"Ru": [2.19, 2.19, 2.45, 2.46, 2.48, 2.48]}, "guest_Voronoi_volume_A3": 12.8, "largest_move_of_the_host_A": 0.06, "guest_Bader_charge_e": -0.16, "above_the_lowest_eV": 1.07}}], "at_the_boundary": [{"form": "interstitial, 0.8 Å from the plane", "such_places_per_nm2": 3.28, "r²SCAN": {"nearest_site_of_the_clean_cell_A": 1.86, "guest_to_neighbours_A": {"Ru": [2.01, 2.07, 2.18, 2.46, 2.46, 2.47, 2.47]}, "guest_Voronoi_volume_A3": 10.2, "largest_move_of_the_host_A": 0.15, "guest_Bader_charge_e": -0.09, "segregation_energy_eV": -1.95}}, {"form": "interstitial, 2.0 Å from the plane", "such_places_per_nm2": 3.28, "r²SCAN": {"nearest_site_of_the_clean_cell_A": 1.1, "guest_to_neighbours_A": {"Ru": [1.99, 2.06, 2.17, 2.46, 2.46, 2.49, 2.49]}, "guest_Voronoi_volume_A3": 10.3, "largest_move_of_the_host_A": 0.91, "guest_Bader_charge_e": -0.07, "segregation_energy_eV": -1.83}}, {"form": "interstitial, 0.6 Å from the plane", "such_places_per_nm2": 3.28, "r²SCAN": {"nearest_site_of_the_clean_cell_A": 1.75, "guest_to_neighbours_A": {"Ru": [1.99, 2.0, 2.2, 2.21, 2.22, 2.25]}, "guest_Voronoi_volume_A3": 9.8, "largest_move_of_the_host_A": 0.24, "guest_Bader_charge_e": -0.07, "segregation_energy_eV": -1.55}}, {"form": "in place of Ru, 0.6 Å from the plane", "such_places_per_nm2": 3.28, "r²SCAN": {"site_without_the_guest": {"neighbours": "9 Ru at a mean 2.61 Å", "Voronoi_volume_A3": 14.0}, "guest_off_that_site_A": 0.44, "guest_to_neighbours_A": {"Ru": [2.22, 2.32, 2.32, 2.47, 2.49, 2.52, 2.53, 2.53, 2.54]}, "guest_Voronoi_volume_A3": 11.9, "largest_move_of_the_host_A": 0.38, "guest_Bader_charge_e": -0.23, "segregation_energy_eV": -1.27}}, {"form": "in place of Ru, 1.9 Å from the plane (the tightest site)", "such_places_per_nm2": 3.28, "r²SCAN": {"site_without_the_guest": {"neighbours": "11 Ru at a mean 2.64 Å", "Voronoi_volume_A3": 13.3}, "guest_off_that_site_A": 0.93, "guest_to_neighbours_A": {"Ru": [2.11, 2.16, 2.23, 2.31, 2.39, 2.43]}, "guest_Voronoi_volume_A3": 12.2, "largest_move_of_the_host_A": 0.73, "guest_Bader_charge_e": -0.14, "segregation_energy_eV": -1.08}}, {"form": "in place of Ru, 1.6 Å from the plane", "such_places_per_nm2": 3.28, "r²SCAN": {"site_without_the_guest": {"neighbours": "9 Ru at a mean 2.69 Å", "Voronoi_volume_A3": 15.2}, "guest_off_that_site_A": 0.78, "guest_to_neighbours_A": {"Ru": [2.04, 2.08, 2.27, 2.36, 2.36, 2.54, 2.54]}, "guest_Voronoi_volume_A3": 11.0, "largest_move_of_the_host_A": 1.09, "guest_Bader_charge_e": -0.1, "segregation_energy_eV": -0.62}}], "lowest_form": {"segregation_energy_eV": {"r²SCAN": -1.95, "PBEsol": -2.08, "RPBE": -1.76}, "agreement": "The methods agree on the sign. In r²SCAN, PBEsol and RPBE the boundary binds the guest. They span 0.32 eV, or 15% of the largest."}, "cohesion": {"method": "The cell is parted at the weakest cut that was found for the clean boundary (others may be as weak) by 13 Å of vacuum, with a dipole correction, and relaxed. The change in the work of separation is the guest's energy on the faces less that in its lowest form at the boundary (Rice and Wang's measure), so a positive one strengthens it and a negative one embrittles it. This is ideal brittle parting, with no plasticity, and it matters only as far as the guest gathers there. r²SCAN relaxed 6 of the potential's forms on the faces.", "lab_check": "This sort passed its lab check, of the sign of a guest's effect on cohesion in metals. Most of those measurements are loose, and the size of the change is unchecked.", "doubts": ["Some of these results are doubtful; see the notes after them."], "with_the_guest_in_its_lowest_form_on_or_just_under_either_face": {"form": "added, 0.2 Å beneath the outermost plane of a face", "r²SCAN": {"guest_to_neighbours_A": {"Ru": [2.1, 2.22, 2.34, 2.34, 2.45, 2.45, 2.59]}, "largest_move_of_the_host_A": 0.1, "guest_Bader_charge_e": -0.23, "change_in_work_function_eV": 0.14, "segregation_energy_eV": -1.82}, "change_in_work_of_separation_eV_per_guest": {"r²SCAN": 0.13, "PBEsol": 0.09, "RPBE": 0.18}, "at_this_coverage": {"r²SCAN": {"J_m2": 0.03, "percent_of_the_clean_work": 0.7}}, "agreement": "The methods agree on the sign. In r²SCAN, PBEsol and RPBE it raises the work of separation of the boundary. They span 0.09 eV, or 50% of the largest."}, "with_the_guest_left_where_that_cut_finds_it": "the same form", "notes_on_the_results": {"doubts": ["In r²SCAN, PBEsol and RPBE, on the faces, the cell without the guest is magnetic, which may be an artefact."]}}, "structure": {"about": "The lowest form at the boundary, relaxed in r²SCAN, in Å, from the guest outwards. The boundary is normal to z.", "cell": [[4.262, 7.154, 0.0], [-4.262, 7.154, 0.0], [0.0, 0.0, 24.483]], "atoms": "B 0.00 0.00 0.00; Ru 0.00 0.46 1.96; Ru 0.00 0.74 -1.93; Ru 0.00 -1.84 -1.17; Ru 2.11 1.25 -0.22; Ru -2.11 1.25 -0.22; Ru 2.17 -1.16 0.21; Ru -2.17 -1.16 0.21; Ru 0.00 -2.16 1.39; Ru 0.00 2.75 0.01; Ru -2.15 -0.80 -2.32; Ru 2.15 -0.80 -2.32; Ru 2.15 -1.13 2.61; Ru -2.15 -1.13 2.61; Ru 0.00 -1.31 -3.75; Ru 2.13 1.75 -3.04; Ru -2.13 1.75 -3.04; Ru 2.13 1.41 3.22; Ru -2.14 1.41 3.22; Ru 0.00 2.91 2.94; Ru 2.13 -3.39 -1.27; Ru -2.13 -3.39 -1.27; Ru -2.13 3.39 1.43; Ru 2.13 3.39 1.43; Ru 0.00 3.27 -2.76; Ru 0.00 -1.66 3.96; Ru 0.00 -4.44 0.01; Ru 0.00 1.24 -4.56; Ru 0.00 -3.89 -2.78; Ru 0.00 0.87 4.75; Ru 0.00 -4.25 2.91; Ru 0.00 4.98 1.41; Ru 2.13 -2.85 -3.98; Ru -2.13 -2.85 -3.98; Ru 2.13 -0.29 -4.92; Ru -2.13 -0.29 -4.92; Ru 0.00 5.31 -1.16; Ru 2.13 -0.65 5.13; Ru -2.13 -0.65 5.13; Ru 2.12 -3.21 4.15; Ru -2.13 -3.21 4.15; Ru 0.00 -3.37 -5.44; Ru 0.00 -0.80 -6.40; Ru 2.13 2.25 -5.69; Ru -2.13 2.25 -5.69; Ru 2.14 1.88 5.88; Ru -2.14 1.88 5.88; Ru 0.00 3.42 5.62; Ru 0.00 3.78 -5.44; Ru 0.00 -1.17 6.58; Ru 0.00 -6.44 -1.86; Ru 0.00 -3.73 5.61; Ru 0.00 5.48 3.98; Ru 0.00 5.84 -3.76; Ru 0.00 -6.74 1.82; Ru 0.00 1.74 -7.14; Ru 2.13 -2.34 -6.65; Ru -2.13 -2.34 -6.65; Ru 0.00 -5.92 -4.50; Ru 0.00 1.37 7.36; Ru 2.13 -2.71 6.83; Ru -2.13 -2.71 6.83; Ru 0.00 -6.29 4.69; Ru 2.13 0.22 -7.59; Ru -2.13 0.22 -7.59; Ru 2.13 -0.16 7.77; Ru -2.13 -0.16 7.77; Ru 0.00 -2.84 -8.12; Ru 0.00 -3.24 8.29; Ru 0.00 5.98 6.58; Ru 0.00 -5.42 -7.13; Ru 2.13 2.76 -8.29; Ru -2.13 2.76 -8.29; Ru 0.00 6.36 -6.39; Ru 0.00 -0.32 -9.08; Ru 2.13 2.39 8.51; Ru -2.13 2.39 8.51; Ru 0.00 3.92 8.29; Ru 0.00 4.32 -8.12; Ru 0.00 -0.69 9.24; Ru 0.00 -5.79 7.36; Ru 2.13 -1.80 -9.35; Ru -2.13 -1.80 -9.35; Ru 0.00 2.22 -9.64; Ru 2.13 -2.22 9.51; Ru -2.13 -2.22 9.51; Ru 0.00 1.86 9.94; Ru 2.13 0.35 10.39; Ru -2.13 0.35 10.39; Ru 2.13 0.67 -10.42; Ru -2.13 0.67 -10.42; Ru 0.00 -4.93 -9.64; Ru 0.00 -2.31 -10.82; Ru 0.00 -5.29 9.94; Ru 0.00 6.46 9.24; Ru 0.00 -2.71 10.99; Ru 0.00 6.84 -9.08; Ru 2.13 3.25 -10.86; Ru -2.13 3.25 -10.86; Ru 2.13 2.87 11.10; Ru -2.13 2.87 11.10; Ru 0.00 4.44 10.99; Ru 0.00 4.85 -10.82; Ru 0.00 -0.17 12.01; Ru 0.00 2.20 -12.02; Ru 2.13 -1.63 -12.22; Ru -2.13 -1.63 -12.22; Ru 0.00 -4.96 -12.02; Ru 0.00 6.99 12.01"}, "run_times": ["relaxations with the learned potential PET-MAD, which propose the guest's sites, 3 runs (96 to 108 atoms): 93 to 352 s each on 16 vCPUs (AMD EPYC).", "r²SCAN relaxation, 14 runs (96 to 109 atoms): 79 to 709 s each on 8 vCPUs (AMD EPYC).", "r²SCAN single point, with a search for lower electronic states, in the DFT code, 3 runs (96 to 97 atoms): 659 to 976 s each on 8 vCPUs (AMD EPYC).", "PBEsol stresses of the perfect crystal, for its lattice, in the DFT code (2 atoms): 13 s on 16 vCPUs (AMD EPYC).", "PBEsol single point, with a search for lower electronic states, in the DFT code, 4 runs (96 to 109 atoms): 295 to 551 s each on 8 vCPUs (AMD EPYC).", "RPBE stresses of the perfect crystal, for its lattice, in the DFT code (2 atoms): 13 s on 16 vCPUs (AMD EPYC).", "RPBE single point, with a search for lower electronic states, in the DFT code, 4 runs (96 to 109 atoms): 255 to 604 s each on 8 vCPUs (AMD EPYC).", "r²SCAN single point, with a search for lower electronic states, in the DFT code, 10 runs (108 to 109 atoms): 38 to 155 s each on one H200.", "r²SCAN relaxation, in which at least one calculation stopped for want of memory: 272 s on 8 vCPUs (AMD EPYC).", "r²SCAN relaxation (108 atoms): 410 s on 16 vCPUs (AMD EPYC).", "r²SCAN relaxation, 8 runs (108 to 109 atoms): 23 to 40 s each on one H200.", "PBEsol single point, with a search for lower electronic states, in the DFT code (109 atoms): 48 s on one H100.", "PBEsol single point, with a search for lower electronic states, in the DFT code (108 atoms): 59 s on one H200.", "RPBE single point, with a search for lower electronic states, in the DFT code (109 atoms): 63 s on one H100.", "RPBE single point, with a search for lower electronic states, in the DFT code (108 atoms): 53 s on one H200."]}